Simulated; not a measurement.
{"property": "how strain changes a point defect's energies", "host": "α-quartz", "formula": "SiO2", "defect": "a vacancy of O paired with a vacancy of Si", "symbol": "v_O–v_Si", "method": "Plane-wave PAW DFT, in a supercell of 144 sites with one k-point away from Γ, Gaussian smearing of 0.01 eV and no symmetry, at 0 K and without vibrations, dispersion or spin–orbit coupling. Each charge starts from its own lowest site, structure and spin, which a search of many sites, rebonded shapes and random moves had found in r²SCAN and HSE06, without strain and with an older build. HSE06 relaxed the atoms to 0.005 eV/Å without strain, and to 0.01 at each strain of the series. DD-r²SCAN, r²SCAN and HSEsol each moved the atoms again, without strain. Each method has its own lattice and elastic constants, and its cutoff's middle is 510 eV in HSE06, 570 eV in DD-r²SCAN, 570 eV in r²SCAN and 570 eV in HSEsol. DD-r²SCAN is a dielectric-dependent global hybrid on r²SCAN, whose 41.7% of exact exchange is the inverse of r²SCAN's optical permittivity. G₀W₀ gives only the slope of the host's gap, on r²SCAN's orbitals and lattice and among 4×4×2 k-points, and warned that its gap or screening isn't converged. Each relaxed cell was searched for lower electronic states, with an open shell's net spin held. A strained one starts from the unstrained structure and magnetic order, so another form may come lower under strain. Dipoles come from the stress less the perfect supercell's, averaged over the defect's own symmetry. Charged formation energies have Kumagai and Oba's correction, with r²SCAN's static permittivity and its slope in the strain. Their dipoles take the band edge's own slope, in place of the program's estimated offset.", "known_error": "Against measurements, and as a share of their mean size, HSE06 missed the volumes of 12 dopants in Si, Ge, GaAs and diamond by 20% on average, the pressure shifts of 16 levels in Si, Ge, GaAs and InP by 19%, and the traceless dipoles of 6 defects in Si and diamond by 26%, with every clear sign right. Most of those levels' shifts are largely the band's own. No other host was checked, and so no oxide or nitride.", "definitions": "Strain and stress are positive in tension. The conventional cell's a lies along x and its b in the plane of x and y, and tensors are listed as xx, yy, zz, yz, xz and xy. The elastic dipole is minus the formation energy's slope in the strain, with the atoms' chemical potentials fixed. The relaxation volume is that energy's slope in the pressure, where 1 Å³ is 6.24 meV/GPa. It's the crystal's change of volume at a fixed number of sites. An atom's listed neighbours are only its nearest, and may leave out bonds that are over about a tenth longer. So these volumes and the series leave out the new site that a vacancy's atom may take elsewhere, which its formation volume and enthalpy would include. A charged defect's values depend on where its electrons go, and have the Fermi level tied to the valence band's top unless they name the conduction band. Where a strain splits either edge, dipoles and slopes take its mean, while the series takes the highest valence state and the lowest conduction one. Under biaxial strain the crystal is a film on the named plane with a free face, and under uniaxial stress a bar along the named direction with free sides, both by linear elasticity. Slopes are for the printed orientation under each equivalent plane or direction. The series takes at each sign the one that lowers the energy most, as if the defect could turn. Each charge is oriented and turned by itself, so the difference of two charges' printed slopes needn't be a level's. The values hold only for the printed form and its copies under the host's symmetry. Any form on an unlike site or along an unlike bond wasn't strained, though it can lie close in energy and have slopes of the other sign.", "notes": ["In this host relaxation volumes, and the slopes that follow from them, can depend on the supercell's size. In r²SCAN a larger supercell changed 5 of 14 tested states' relaxation volumes in this host by 12 to 26%.", "A charged state's volume from the pressure series' energies is rough in this host. A level that involves a strongly relaxed state can depend on the cell. ", "At the charge -2: In the search its energy depended noticeably on the supercell's size.", "By the search it can also take the charge -4 and +2, at which it wasn't strained.", "All the methods share a supercell and k-point that needn't have the host's symmetry. Where an unpaired electron has nearly equal orbitals to choose from, that can pick one or turn the dipole.", "In HSE06 even the far atoms around the charge 0 moved by a mean 0.18 Å, so its dipole probably depends on the supercell.", "The series has no value for the charge 0 at a volume change of +1.5%, a biaxial strain of +1%, a biaxial strain of +2% and a uniaxial strain of +1%, since the whole supercell distorted, so the strained host may not be stable around it.", "DD-r²SCAN has no value for the charge -1, since an atom moved 0.39 Å from HSE06's structure.", "In HSE06 even the far atoms around the charge -1 moved by a mean 0.15 Å, so its dipole probably depends on the supercell.", "The series has no value for the charge -1 at a biaxial strain of +2%, since the whole supercell distorted, so the strained host may not be stable around it.", "In HSE06 even the far atoms around the charge -2 moved by a mean 0.17 Å, so its dipole probably depends on the supercell.", "The series has no value for the charge -2 at a volume change of +1.5%, a biaxial strain of +1% and a biaxial strain of +2%, since the whole supercell distorted, so the strained host may not be stable around it."], "host_crystal": {"space_group": "P3_221", "a_b_c_Å": {"HSE06": [4.982, 4.982, 5.467], "DD-r²SCAN": [4.904, 4.904, 5.392], "r²SCAN": [4.919, 4.919, 5.416], "HSEsol": [4.932, 4.932, 5.418]}, "volume_per_atom_Å3": {"HSE06": 13.06, "DD-r²SCAN": 12.48, "r²SCAN": 12.61, "HSEsol": 12.68}, "bulk_modulus_GPa": {"HSE06": 32, "DD-r²SCAN": 36, "r²SCAN": 38, "HSEsol": 31}, "elastic_constants_in_HSE06_GPa": {"C11": 87, "C12": -3, "C13": 7, "C14": 20, "C24": -20, "C33": 94, "C44": 55, "C56": 20, "C66": 45}, "band_gap_eV": {"HSE06": 7.7, "DD-r²SCAN": 10.63, "r²SCAN": 6.61, "HSEsol": 7.73}, "gap_under_pressure_meV_per_GPa": {"HSE06": 105.0, "DD-r²SCAN": 129.0, "r²SCAN": 93.1, "HSEsol": 104.0, "G₀W₀": 77.2}, "dipole_to_add_per_unit_charge_for_the_conduction_band_in_HSE06_eV": [3.5, 3.5, 3.0, 0.0, 0.0, 0.0]}, "states": [{"charge": 0, "net_spin_μB": 0, "structure_in_HSE06": {"point_group_within_0.1_Å": "1", "in_words": "One O lies between the sites, with 2 Si at 1.70 to 1.71 Å. One O lies between the sites, with 1 O at 1.45 Å and 1 Si at 1.70 Å. A site of O, which in the perfect crystal has 2 neighbours at a mean 1.61 Å, is empty, with 1 Si at 1.42 Å from its middle. A site of O, which in the perfect crystal has 2 neighbours at a mean 1.61 Å, is empty, with 1 Si at 1.64 Å from its middle. A site of Si, which in the perfect crystal has 4 neighbours at a mean 1.61 Å, is empty, with 1 O at 1.67 Å from its middle. In all, the count of empty sites is 4, and that of guests and atoms off their own sites 2. The host's other largest moves are O by 0.70 Å, Si by 0.68 Å, O by 0.67 Å and Si by 0.64 Å.", "nearest_atoms_Å": ["O 0.41 1.46 -0.17", "O -0.26 -1.50 0.18", "Si -0.95 -2.13 -1.24", "O -0.90 1.73 0.41", "Si 0.88 2.50 -1.43", "Si 0.64 -2.08 1.51", "O -2.24 -1.56 -2.19", "O 1.99 -1.42 2.32"]}, "Bader_charges_and_volumes_in_HSE06": "O -1.65 e and 19.8 Å³; O -0.81 e and 16.5 Å³; the perfect host's O -1.68 e and 18.2 Å³; the perfect host's Si +3.35 e and 2.7 Å³", "elastic_dipole_eV": {"HSE06": [-12.9, 15.3, -29.7, -3.7, -8.9, 0.5], "DD-r²SCAN": [-10.2, 14.5, -28.9, -3.8, -8.5, -1.0], "r²SCAN": [-8.1, 13.3, -26.5, -3.3, -8.3, -1.5], "HSEsol": [-10.5, 13.8, -28.0, -3.6, -8.0, -0.7]}, "relaxation_volume_Å3": {"HSE06": -38.5, "DD-r²SCAN": -29.6, "r²SCAN": -22.6, "HSEsol": -35.2}, "slopes_of_the_formation_energy": {"meV_per_%_of_biaxial_strain": {"(0 0 1)": {"HSE06": -68, "DD-r²SCAN": -90, "r²SCAN": -114, "HSEsol": -66}}, "meV_per_%_of_strain_under_uniaxial_stress": {"[1 0 0]": {"HSE06": 100, "DD-r²SCAN": 87, "r²SCAN": 65, "HSEsol": 91}, "[1 1 0]": {"HSE06": -132, "DD-r²SCAN": -122, "r²SCAN": -115, "HSEsol": -111}, "[0 1 0]": {"HSE06": -66, "DD-r²SCAN": -80, "r²SCAN": -93, "HSEsol": -67}}}}, {"charge": -1, "net_spin_μB": 1, "structure_in_HSE06": {"point_group_within_0.04_Å": "1", "in_words": "One O lies between the sites, with 2 Si at 1.67 to 1.68 Å. A site of O, which in the perfect crystal has 2 neighbours at a mean 1.61 Å, is empty, with 1 Si at 1.36 Å from its middle. A site of O, which in the perfect crystal has 2 neighbours at a mean 1.61 Å, is empty, with 1 Si at 1.55 Å from its middle. A site of Si, which in the perfect crystal has 4 neighbours at a mean 1.61 Å, is empty, with 2 O at 1.52 to 1.61 Å from its middle. The host's other largest moves are O by 0.72 Å, O by 0.70 Å, O by 0.66 Å and Si by 0.66 Å. The largest moments, in μB, are 0.47 on O and 0.44 on O.", "nearest_atoms_Å": ["O 0.00 -0.89 0.01", "Si -0.68 -1.47 -1.41", "O 0.72 1.60 -1.21", "Si 0.95 -1.38 1.29", "O -0.72 1.93 0.82", "O 2.25 -0.69 2.13", "O -1.98 -0.93 -2.35", "O 4.83 -1.40 2.48"]}, "Bader_charges_and_volumes_in_HSE06": "O -1.64 e and 18.4 Å³", "elastic_dipole_eV": {"HSE06": [-9.6, 10.2, -17.2, -3.0, -13.5, -2.5], "r²SCAN": [-5.3, 9.0, -15.0, -3.2, -14.3, -5.7], "HSEsol": [-7.6, 10.1, -16.8, -3.4, -12.9, -3.9]}, "relaxation_volume_Å3": {"HSE06": -23.8, "r²SCAN": -11.7, "HSEsol": -20.3}, "relaxation_volume_with_the_Fermi_level_at_the_conduction_band_Å3": {"HSE06": -40.7, "r²SCAN": -26.6, "HSEsol": -37.0}, "slopes_of_the_formation_energy": {"meV_per_%_of_biaxial_strain": {"(0 0 1)": {"HSE06": -31, "r²SCAN": -72, "HSEsol": -44}}, "meV_per_%_of_strain_under_uniaxial_stress": {"[1 0 0]": {"HSE06": 77, "r²SCAN": 42, "HSEsol": 65}, "[1 1 0]": {"HSE06": -82, "r²SCAN": -52, "HSEsol": -71}, "[0 1 0]": {"HSE06": -40, "r²SCAN": -80, "HSEsol": -53}}}}, {"charge": -2, "net_spin_μB": 0, "structure_in_HSE06": {"point_group_within_0.1_Å": "1", "in_words": "One O lies between the sites, with 2 Si at 1.61 to 1.74 Å. One O lies between the sites, with 1 Si at 1.62 Å and 1 Si at 1.92 Å. One Si lies between the sites, with 5 O at 1.64 to 1.92 Å. A site of O, which in the perfect crystal has 2 neighbours at a mean 1.61 Å, is empty, with 1 Si at 1.35 Å from its middle. A site of Si, which in the perfect crystal has 4 neighbours at a mean 1.61 Å, is empty, with 1 O at 1.38 Å and 1 O at 1.80 Å from its middle. In all, the count of empty sites is 10, and that of guests and atoms off their own sites 9. The host's other largest moves are O by 0.68 Å, O by 0.65 Å, O by 0.63 Å and O by 0.58 Å.", "nearest_atoms_Å": ["Si 2.67 -1.89 1.80", "O -1.84 2.67 -0.73", "Si -1.48 1.50 0.41", "O 4.12 -2.24 1.05", "O -1.04 -1.68 -1.59", "O -0.75 0.08 0.14", "Si -0.01 -1.65 -0.20", "O -3.56 4.84 -0.33", "O 1.49 -1.35 0.82", "Si -1.51 -2.33 -2.99", "O 2.33 -3.27 2.62", "O 0.89 -3.02 -0.88", "O -0.83 -2.48 0.95", "O 3.06 -0.82 3.01", "O 7.79 3.03 -0.75", "O -3.31 -1.85 1.42"]}, "Bader_charges_and_volumes_in_HSE06": "O -1.65 e and 17.2 Å³; O -1.63 e and 19.1 Å³; Si +3.33 e and 3.4 Å³", "elastic_dipole_eV": {"HSE06": [-18.4, -23.8, -17.2, -4.6, -10.4, 18.6], "DD-r²SCAN": [-13.6, -22.9, -15.0, -4.7, -8.8, 17.6], "r²SCAN": [-9.9, -19.8, -12.9, -3.9, -7.6, 15.5], "HSEsol": [-14.1, -22.5, -14.9, -4.5, -8.7, 16.9]}, "relaxation_volume_Å3": {"HSE06": -100.2, "DD-r²SCAN": -77.0, "r²SCAN": -60.0, "HSEsol": -89.9}, "relaxation_volume_with_the_Fermi_level_at_the_conduction_band_Å3": {"HSE06": -133.9, "DD-r²SCAN": -118.4, "r²SCAN": -89.9, "HSEsol": -123.2}, "slopes_of_the_formation_energy": {"meV_per_%_of_biaxial_strain": {"(0 0 1)": {"HSE06": 396, "DD-r²SCAN": 340, "r²SCAN": 267, "HSEsol": 348}}, "meV_per_%_of_strain_under_uniaxial_stress": {"[1 0 0]": {"HSE06": 144, "DD-r²SCAN": 72, "r²SCAN": 39, "HSEsol": 90}, "[1 1 0]": {"HSE06": 11, "DD-r²SCAN": -24, "r²SCAN": -33, "HSEsol": -7}, "[0 1 0]": {"HSE06": 414, "DD-r²SCAN": 388, "r²SCAN": 327, "HSEsol": 380}}}}], "levels": [{"transition": "(0/-1)", "above_the_valence_band_eV": {"HSE06": 3.69, "r²SCAN": 2.59, "HSEsol": 3.94}, "growth_of_its_distance_from_the_valence_band_meV_per_GPa": {"HSE06": 92, "r²SCAN": 68, "HSEsol": 93}, "growth_of_its_distance_from_the_conduction_band_meV_per_GPa": {"HSE06": 14, "r²SCAN": 25, "HSEsol": 11}}, {"transition": "(-1/-2)", "above_the_valence_band_eV": {"HSE06": 4.41, "r²SCAN": 3.17, "HSEsol": 3.99}, "growth_of_its_distance_from_the_valence_band_meV_per_GPa": {"HSE06": -477, "r²SCAN": -302, "HSEsol": -434}, "growth_of_its_distance_from_the_conduction_band_meV_per_GPa": {"HSE06": 582, "r²SCAN": 395, "HSEsol": 538}}], "agreement_of_the_methods": "Each of the defect's volumes and slopes has 3 to 4 methods. Of the 21 that aren't close to zero, they differ on the sign of 1 (the uniaxial slope for the charge -2 on [1 1 0]), and their range is a median 37% of the largest size. They agree on the order of the charges' volumes.", "series_in_HSE06": {"hydrostatic_pressure": {"volume_change_%": [-1.5, 0.0, 1.5], "pressure_GPa": [0.52, 0.0, -0.45], "band_gap_eV": [7.754, 7.702, 7.649], "charge_0": {"change_in_formation_energy_meV": [-117, 0, null], "mean_distance_from_an_empty_site_of_O_to_its_neighbours_less_any_that_has_left_its_site_Å": [1.512, 1.527, null], "mean_distance_from_an_empty_site_of_Si_to_its_neighbours_less_any_that_has_left_its_site_Å": [1.663, 1.673, null]}, "charge_-1": {"change_in_formation_energy_meV": [-66, 0, 71], "mean_distance_from_an_empty_site_of_O_to_its_neighbours_less_any_that_has_left_its_site_Å": [1.443, 1.454, 1.465], "mean_distance_from_an_empty_site_of_Si_to_its_neighbours_less_any_that_has_left_its_site_Å": [1.548, 1.567, 1.584]}, "charge_-2": {"change_in_formation_energy_meV": [-281, 0, null], "mean_distance_from_an_empty_site_of_O_to_its_neighbours_less_any_that_has_left_its_site_Å": [1.351, 1.351, null], "mean_distance_from_an_empty_site_of_Si_to_its_neighbours_less_any_that_has_left_its_site_Å": [1.597, 1.591, null]}, "(0/-1)_above_the_valence_band_eV": [3.739, 3.688, null], "(-1/-2)_above_the_valence_band_eV": [4.198, 4.412, null]}, "biaxial_strain_on_(0 0 1)": {"strain_%": [-2.0, -1.0, 0.0, 1.0, 2.0], "stress_GPa": [-1.82, -0.88, 0.0, 0.78, 1.53], "volume_change_per_unit_strain": 1.85, "band_gap_eV": [7.834, 7.768, 7.702, 7.633, 7.55], "rise_of_the_valence_top_beyond_its_mean_slope_meV": [-1, -1, 0, 4, 21], "charge_0": {"change_in_formation_energy_meV": [118, 60, 0, null, null], "mean_distance_from_an_empty_site_of_O_to_its_neighbours_less_any_that_has_left_its_site_Å": [1.473, 1.498, 1.527, null, null], "mean_distance_from_an_empty_site_of_Si_to_its_neighbours_less_any_that_has_left_its_site_Å": [1.607, 1.646, 1.673, null, null]}, "charge_-1": {"change_in_formation_energy_meV": [72, 35, 0, -31, null], "mean_distance_from_an_empty_site_of_O_to_its_neighbours_less_any_that_has_left_its_site_Å": [1.395, 1.425, 1.454, 1.482, null], "mean_distance_from_an_empty_site_of_Si_to_its_neighbours_less_any_that_has_left_its_site_Å": [1.541, 1.552, 1.567, 1.583, null]}, "charge_-2": {"change_in_formation_energy_meV": [-705, -374, 0, null, null], "mean_distance_from_an_empty_site_of_O_to_its_neighbours_less_any_that_has_left_its_site_Å": [1.318, 1.336, 1.351, null, null], "mean_distance_from_an_empty_site_of_Si_to_its_neighbours_less_any_that_has_left_its_site_Å": [1.606, 1.599, 1.591, null, null]}, "(0/-1)_above_the_valence_band_eV": [3.642, 3.663, 3.688, null, null], "(-1/-2)_above_the_valence_band_eV": [3.635, 4.004, 4.412, null, null], "notes": ["At -2%, the two levels of the charge -1 are in reverse order, so it isn't stable at any Fermi level there."]}, "uniaxial_stress_along_[1 0 0]_unless_another_is_named": {"strain_%": [-1.0, 0.0, 1.0], "stress_GPa": [-0.8, 0.0, 0.8], "volume_change_per_unit_strain": 0.89, "band_gap_eV": [7.733, 7.702, 7.657], "rise_of_the_valence_top_beyond_its_mean_slope_meV": [0, 0, 13], "charge_0": {"change_in_formation_energy_meV": [-93, 0, null], "mean_distance_from_an_empty_site_of_O_to_its_neighbours_less_any_that_has_left_its_site_Å": [1.518, 1.527, null], "mean_distance_from_an_empty_site_of_Si_to_its_neighbours_less_any_that_has_left_its_site_Å": [1.676, 1.673, null]}, "charge_-1": {"direction": ["[1 0 0]", null, "[1 1 0]"], "change_in_formation_energy_meV": [-65, 0, -106], "mean_distance_from_an_empty_site_of_O_to_its_neighbours_less_any_that_has_left_its_site_Å": [1.453, 1.454, 1.483], "mean_distance_from_an_empty_site_of_Si_to_its_neighbours_less_any_that_has_left_its_site_Å": [1.558, 1.567, 1.571]}, "charge_-2": {"direction": ["[0 1 0]", null, "[1 1 0]"], "change_in_formation_energy_meV": [-401, 0, -27], "mean_distance_from_an_empty_site_of_O_to_its_neighbours_less_any_that_has_left_its_site_Å": [1.348, 1.351, 1.377], "mean_distance_from_an_empty_site_of_Si_to_its_neighbours_less_any_that_has_left_its_site_Å": [1.598, 1.591, 1.596]}, "(0/-1)_above_the_valence_band_eV": [3.716, 3.688, null], "(-1/-2)_above_the_valence_band_eV": [4.076, 4.412, 4.492]}}, "run_times": ["HSE06 relaxation and search for lower states of the perfect supercell, in the DFT code (144 atoms): 24 s on one H200.", "HSE06 relaxation and search for lower states, in the DFT code, 3 runs (142 atoms): 23 to 31 s each on one H100.", "HSE06 relaxations and searches for lower states under strain of the perfect supercell, in the DFT code, 2 runs (144 atoms): 36 to 37 s each on one H100.", "HSE06 relaxations and searches for lower states under strain of the perfect supercell, in the DFT code, 3 runs (144 atoms): 38 to 68 s each on one H200.", "HSE06 relaxations and searches for lower states under strain, in the DFT code, 3 runs (142 atoms): 154 to 218 s each on one H100.", "DD-r²SCAN relaxation and search for lower states of the perfect supercell, in the DFT code (144 atoms): 47 s on one H200.", "DD-r²SCAN relaxation and search for lower states, in the DFT code, 3 runs (142 atoms): 37 to 70 s each on one H100.", "r²SCAN relaxation and search for lower states of the perfect supercell, in the DFT code (144 atoms): 97 s on 8 vCPUs (AMD EPYC).", "r²SCAN relaxation and search for lower states, in the DFT code, 3 runs (142 atoms): 100 to 881 s each on 8 vCPUs (AMD EPYC, Intel Xeon).", "HSEsol relaxation and search for lower states of the perfect supercell, in the DFT code (144 atoms): 46 s on one H200.", "HSEsol relaxation and search for lower states, in the DFT code, 3 runs (142 atoms): 33 to 41 s each on one H100."]}